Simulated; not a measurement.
{"series": "Adsorption of the hydrides of C, N, O and F on fluorinated anatase TiO₂(101), with 5.2 terminal F and 5.2 bridging F per nm², beyond DFT", "what_changes": "the element", "about": "These values are gathered from the members' own records, and the series may have further members that aren't given here. A pair of members is compared in the methods that have both. The methods disagree on it if two put it in opposite orders, each by more than any stated margin, and it's otherwise too close to tell if one is within that margin. Signs are counted likewise. A percentage is null where the mean size is within the margin. Agreement between methods doesn't show that they're right.", "quantities": [{"quantity": "adsorption energy, in eV", "methods_and_checks": ["Plane-wave PAW DFT, with one adsorbate in a periodic slab's cell. A learned potential proposed the poses, r²SCAN+rVV10 relaxed the best, and the other functionals took its lowest structure, which they relaxed again on metals and left as it was elsewhere, so another form may be lower in them. Each value is for the lowest structure found in which the adsorbate stays whole, counted from the clean slab and the free adsorbate, and is negative for binding. A member that reacted in every start, or in effect in its lowest structure, is missing. Reactions weren't searched for and no barrier was calculated, so a member with no remark on a lower product may be only metastable too. Members can also differ in their cell, as each one's coverage shows, and unlike surfaces in their slab's thickness and in how fully they're ended. The methods beyond DFT are single points on r²SCAN+rVV10's structures. The RPA takes the whole slab and PBEsol's orbitals, and rSE adds renormalised single excitations. A CCSD(T)-corrected value is RPA+rSE's on the slab, or failing that r²SCAN+rVV10's, plus CCSD(T)'s difference from it on a capped cluster."], "members": [{"member": "NH3", "note": "0.9 per nm²; N bonded to the surface's Ti at 2.24 Å, hydrogen-bonded; in r²SCAN+rVV10 its class is unchecked against measurements; in RPA+rSE its class is unchecked against measurements", "RPA+rSE": -0.77, "RPA": -0.67, "r²SCAN+rVV10": -0.77, "rev-vdW-DF2": -0.65, "RPBE-D3": -0.66, "HSE06-D3": -0.66, "ωB97M-V": -0.7}, {"member": "H2O", "note": "0.9 per nm²; O bonded to the surface's Ti at 2.25 Å, hydrogen-bonded; in r²SCAN+rVV10 its class is unchecked against measurements; in RPA+rSE its class is unchecked against measurements", "RPA+rSE": -0.42, "RPA": -0.24, "r²SCAN+rVV10": -0.39, "rev-vdW-DF2": -0.26, "RPBE-D3": -0.21, "HSE06-D3": -0.21, "ωB97M-V": -0.31}, {"member": "HF", "note": "0.9 per nm²; hydrogen-bonded; in r²SCAN+rVV10 its class is unchecked against measurements; in RPA+rSE its class is unchecked against measurements", "RPA+rSE": -0.25, "RPA": -0.16, "r²SCAN+rVV10": -0.26, "rev-vdW-DF2": -0.19, "RPBE-D3": -0.18, "HSE06-D3": -0.2, "ωB97M-V": -0.22}], "agreement": {"margin": 0.05, "all methods": {"on_each_member's_sign": {"agree": 3, "disagree": 0}, "on_each_pair's_order": {"agree": 2, "disagree": 0, "too_close_to_tell": 1}}, "RPA against RPA+rSE": {"on_each_member's_sign": {"agree": 3, "disagree": 0}, "on_each_pair's_order": {"agree": 3, "disagree": 0}, "mean_difference": 0.123, "mean_absolute_difference_as_percent_of_the_mean_size": 25.7, "mean_absolute_difference_in_changes_between_members_as_percent_of_their_mean_size": 17.3}, "r²SCAN+rVV10 against RPA+rSE": {"on_each_member's_sign": {"agree": 3, "disagree": 0}, "on_each_pair's_order": {"agree": 3, "disagree": 0}, "mean_difference": 0.00667, "mean_absolute_difference_as_percent_of_the_mean_size": 2.8, "mean_absolute_difference_in_changes_between_members_as_percent_of_their_mean_size": 7.7}, "rev-vdW-DF2 against RPA+rSE": {"on_each_member's_sign": {"agree": 3, "disagree": 0}, "on_each_pair's_order": {"agree": 3, "disagree": 0}, "mean_difference": 0.113, "mean_absolute_difference_as_percent_of_the_mean_size": 23.6, "mean_absolute_difference_in_changes_between_members_as_percent_of_their_mean_size": 19.2}, "RPBE-D3 against RPA+rSE": {"on_each_member's_sign": {"agree": 3, "disagree": 0}, "on_each_pair's_order": {"agree": 2, "disagree": 0, "too_close_to_tell": 1}, "mean_difference": 0.13, "mean_absolute_difference_as_percent_of_the_mean_size": 27.1, "mean_absolute_difference_in_changes_between_members_as_percent_of_their_mean_size": 26.9}, "HSE06-D3 against RPA+rSE": {"on_each_member's_sign": {"agree": 3, "disagree": 0}, "on_each_pair's_order": {"agree": 2, "disagree": 0, "too_close_to_tell": 1}, "mean_difference": 0.123, "mean_absolute_difference_as_percent_of_the_mean_size": 25.7, "mean_absolute_difference_in_changes_between_members_as_percent_of_their_mean_size": 30.8}, "ωB97M-V against RPA+rSE": {"on_each_member's_sign": {"agree": 3, "disagree": 0}, "on_each_pair's_order": {"agree": 3, "disagree": 0}, "mean_difference": 0.07, "mean_absolute_difference_as_percent_of_the_mean_size": 14.6, "mean_absolute_difference_in_changes_between_members_as_percent_of_their_mean_size": 15.4}}}]}